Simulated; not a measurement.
{"formula": "Pd6GeAs2", "space_group": "P-62m", "property": "orbital make-up of the electronic states", "method": {"name": "r²SCAN, with Löwdin's projections of the states", "program": "our DFT code", "known_error": "In our tests on 61 crystals, our DFT code and VASP agreed within 0.05 eV on a centre and 1 point on a share nine times in ten, but another choice of orbitals often changes a share by 10 to 60% of itself, and typically moves a centre by 0.1 eV, or by 0.3 for an early metal's d and 0.7 for a metal's p."}, "notes": ["Our DFT code projects the states on free atoms' orbitals, made orthogonal by Löwdin's method, and our own script averages over energy, so counts and shares are approximate.", "A shell's centre is the mean energy of the middle 80% of its filled states, over all its element's atoms, and its marks are the means around their 10% and 90% points. Its count includes its share of the bonds, so a formally empty shell has one too.", "Energies are from the Fermi level, and states are counted down to −12 eV, or −17 for Ge 4s, Ge 4p, As 4s and As 4p. A shell may have gaps between its marks, so its centre is a mean and needn't be a level. Weight in a distant band can pull a mark far out, and the centre too.", "Densities of states are of both spins, and are converged to about 5%, except beside narrow peaks and in dips. Those at the Fermi level are averaged over about 0.1 eV, so beside a steep edge they take in its tail.", "The rest of the states lies in shells that aren't named, such as most elements' outer s, or in no orbital, as between the atoms. Most metals' empty p shells aren't projected on, so their neighbours' counts and shares take in part of that weight."], "structure": {"cell": {"a": 6.679, "c": 3.581}, "sites": [["Pd", "3f", 0.391, 0, 0], ["Pd", "3g", 0.7349, 0, 0.5], ["Ge", "1a", 0, 0, 0], ["As", "2d", "1/3", "2/3", 0.5]], "relaxed_in": "r²SCAN", "starting_structure": "a guess, made by putting other elements into another crystal's structure, and relaxing or resizing it with learned potentials"}, "values": {"filled_shells": {"Pd 4d": {"electrons_per_atom": 9.2, "centre_eV": -3.51, "lower_mark_eV": -5.7, "upper_mark_eV": -1.8}, "Ge 4s": {"electrons_per_atom": 1.4, "centre_eV": -10.04, "lower_mark_eV": -11.1, "upper_mark_eV": -2.9}, "Ge 4p": {"electrons_per_atom": 2.8, "centre_eV": -4.79, "lower_mark_eV": -6.8, "upper_mark_eV": -1.3}, "As 4s": {"electrons_per_atom": 1.7, "centre_eV": -11.89, "lower_mark_eV": -13.1, "upper_mark_eV": -3.6}, "As 4p": {"electrons_per_atom": 3.5, "centre_eV": -4.75, "lower_mark_eV": -6.8, "upper_mark_eV": -1.0}}, "states_at_the_fermi_level_per_eV_per_atom": 0.46, "mean_states_per_eV_per_atom_in_ranges_from_the_fermi_level": {"−1.5 to 0 eV": 0.35, "−0.3 to 0 eV": 0.32, "0 to 0.3 eV": 0.45, "0 to 1.5 eV": 0.41}, "shares_at_the_fermi_level_percent": {"Pd 4d": 49, "As 4p": 29, "As 4s": 7, "Ge 4p": 6, "Ge 4s": 1, "the rest": 9}, "states_at_the_fermi_level_per_eV_per_atom_of_its_element": {"Pd 4d": 0.34, "Ge 4s": 0.046, "Ge 4p": 0.23, "As 4s": 0.14, "As 4p": 0.61}}, "ground_state": {"method": "r²SCAN", "program": "our DFT code", "energy_above_hull_meV_per_atom": 0, "magnetic_order": "none"}, "notes_on_the_results": {"notes": ["Within 1.5 eV of the Fermi level the density of states, per eV and atom and averaged over about 0.1 eV, is highest (0.63) at the lower end of that range. Within 1.5 eV of the Fermi level it is lowest (0.19) at −0.45 eV."]}, "run_times": {"this_property": ["Our DFT code, r²SCAN single point with density of states (9 atoms, 360 k-points, 2,592-point k-mesh for the density of states): 27 s on 16 vCPUs (AMD EPYC)."]}}